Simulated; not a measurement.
{"property": "nucleation of a metal on a surface: a small cluster, flat against heaped", "metal": "Mn", "atoms": 2, "substrate": "Ru(0001), with a full layer of H in fcc hollows", "series": ["Mn clusters on Ru(0001), with a full layer of H in fcc hollows, by the number of atoms", "Clusters of 2 atoms on Ru(0001), with a full layer of H in fcc hollows, by the metal", "Clusters of 2 Mn atoms, by the substrate"], "slab": "The slab was cut from the bulk crystal, with 4 atomic layers. The lowest 2 are held at the bulk's places. Its cell has 80 atoms.", "method": "Plane-wave PAW DFT, with a dipole correction, a 3×3 k-mesh and 0.15 eV of Gaussian smearing, from which the energies are extrapolated to none. r²SCAN+rVV10 (cutoff 510 eV) chose the structures. RPBE (510 eV) and PBEsol (510 eV) relaxed those again wherever they give a value, with no wider search. All are on r²SCAN+rVV10's lattice. In the DFT code each final energy had a search for lower electronic states with collinear spins, which doesn't try every magnetic order. There is no spin–orbit, zero-point or thermal term, and no vibrations were calculated. The free atom is in each method's lowest state, which needn't be the real atom's.", "search": "The learned potentials PET-MAD-S v1.6.0 and PET-OMat-S v1.0.0 (with D3) and a third one relaxed 350 random, grown and altered starts, and any that split or came within 4.3 Å of its periodic image was dropped. r²SCAN+rVV10 at 450 eV on a 2×2 k-mesh shifted off Γ began to relax 7 of their low structures, and went on with 5, of which 4 had the full settings. A potential also chose some of the relaxations' steps, but every structure here ends on DFT's own forces (at most 0.06 eV/Å, or 0.08 in the other relaxed methods).", "definitions": "A cluster is heaped if an atom sits on top of others, or stands over 1.2 Å above one and clearly further from the slab, so an upright one counts. Any other is called flat, and can be tilted, puckered or even three-dimensional. Either may be a saddle. One under which a bond of the slab has parted counts apart, as reacted. Reactions, alloying and defects weren't searched for. But for their difference, the energies are of the lower of flat and heaped, and a positive binding is a gain.", "known_errors": "This method missed our own marks against measurements. In r²SCAN+rVV10, dimers' binding on metals had a median error of 47% (0.09 eV; always guessing the measured median gives 34%), too strong in 6 of 14, with the right sign in 10 of 11 changes over 0.1 eV. Lone atoms' binding, nearly all on metals, had a median error of 26% (0.53 eV; always guessing the measured median gives 15%), too strong in 21 of 26, with the right sign in 48 of 62 changes over 0.1 eV. Whether the flat cluster of six is the lower gave the observed wetting in 50 of 59 pairs, and wrongly said 'wets' in 9 and 'does not wet' in 0, while guessing that metals alone are wetted gets 50. No nitride, silica or passivated face was among these. A search of twice the effort from another seed, on 25 random pairs of this sort, ended over 0.1 eV lower for 8 of 129 structures and as much higher for 1 (by at most 1.2 eV, or 11% of that one's binding against free atoms). It found 6 forms that the first hadn't, and missed 3. With a denser mesh (and a metal one layer thicker) or a wider sheet, the binding per atom of 12 clusters of four against free atoms moved by at most 0.09 eV (2%). Heaped less flat moved by at most 0.11 eV (10% of its mean size), but for one case whose new search missed the lowest heap, by 2.0 eV.", "doubts": ["Some of these results are doubtful; see the notes after them."], "energies_eV": {"heaped less flat, for the whole cluster (positive if flat is lower)": {"r²SCAN+rVV10": 1.59, "RPBE": 1.14, "PBEsol": 1.89}, "binding per atom, against lone adatoms": {"r²SCAN+rVV10": 0.12, "RPBE": 0.15, "PBEsol": 0.2}, "binding of the last atom, against a lone adatom": {"r²SCAN+rVV10": 0.24, "RPBE": 0.3, "PBEsol": 0.4}, "binding per atom, against free atoms": {"r²SCAN+rVV10": 2.74, "RPBE": 2.19, "PBEsol": 3.22}}, "agreement_on_the_sign": {"heaped less flat, for the whole cluster (positive if flat is lower)": "all 3 methods agree", "binding per atom, against lone adatoms": "all 3 methods agree"}, "reacted_over_the_lowest_intact_in_r²SCAN+rVV10_eV": -0.86, "structures_in_r²SCAN+rVV10": {"surface_cell_ang": [[10.79, 0.0], [-5.39, 9.34]], "flat": {"shape": "a line", "raised_atoms": 0, "distances_between_neighbours_ang": [2.61], "each_atom's_nearest_in_the_slab_ang": ["H 1.97, H 2.00, H 2.10, Ru 2.60, Ru 2.63, Ru 2.68", "H 1.97, H 2.00, H 2.10, Ru 2.60, Ru 2.63, Ru 2.68"], "heights_over_the_clean_slab's_highest_atom_but_H_ang": [2.15, 2.15], "largest_move_of_a_slab_atom_but_H_ang": 0.06, "bader_charge_e": 1.3, "atoms'_Hirshfeld_moments_muB": [4.4, -4.4], "moment_of_the_cell_muB": 0.0, "work_function_eV": 4.12, "binding_within_the_cluster_lifted_off_and_frozen_eV": 0.61, "binding_of_that_frozen_cluster_to_the_slab_eV": 4.87, "distance_to_its_periodic_image_ang": 8.2, "atoms_from_its_middle_ang": ["Mn -1.31 0.00 0.00", "Mn 1.31 0.00 0.00"], "nearest_slab_atoms_ang": ["H 2.76 0.76 -1.08", "H -2.77 0.76 -1.08", "H -1.42 -1.67 -1.08", "H 1.42 -1.67 -1.08", "H 0.00 1.41 -0.85", "Ru -1.34 1.54 -2.10", "Ru 1.34 1.54 -2.10", "Ru 0.00 -0.85 -2.12", "Ru -2.73 -0.83 -2.11", "Ru 2.72 -0.83 -2.11", "H -1.40 3.09 -1.11", "H 1.39 3.09 -1.11", "H 4.04 -1.59 -1.09", "H -4.04 -1.59 -1.09"]}, "heaped": {"shape": "a line", "raised_atoms": 1, "distances_between_neighbours_ang": [2.52], "each_atom's_nearest_in_the_slab_ang": ["H 3.91", "H 1.94, H 1.94, H 1.94, Ru 2.63, Ru 2.63, Ru 2.64"], "heights_over_the_clean_slab's_highest_atom_but_H_ang": [4.65, 2.13], "largest_move_of_a_slab_atom_but_H_ang": 0.04, "bader_charge_e": 0.86, "atoms'_Hirshfeld_moments_muB": [4.9, -4.3], "moment_of_the_cell_muB": 0.9, "work_function_eV": 3.23, "binding_within_the_cluster_lifted_off_and_frozen_eV": 0.6, "binding_of_that_frozen_cluster_to_the_slab_eV": 3.29, "distance_to_its_periodic_image_ang": 10.8, "atoms_from_its_middle_ang": ["Mn -0.03 0.04 1.26", "Mn 0.03 -0.04 -1.26"], "nearest_slab_atoms_ang": ["H -1.37 0.76 -2.34", "H 1.43 0.76 -2.34", "H 0.03 -1.66 -2.33", "Ru 0.03 1.54 -3.37", "Ru -1.34 -0.84 -3.36", "Ru 1.40 -0.84 -3.36", "H 0.03 3.05 -2.33", "H -2.65 -1.59 -2.33", "H 2.71 -1.60 -2.33"]}, "reacted": {"shape": "a line", "distances_between_neighbours_ang": [2.58], "each_atom's_nearest_in_the_slab_ang": ["H 1.79, H 1.93, H 2.01, Ru 2.59, Ru 2.64, Ru 2.68", "H 1.79, H 1.93, H 2.00, Ru 2.59, Ru 2.64, Ru 2.67"], "heights_over_the_clean_slab's_highest_atom_but_H_ang": [2.12, 2.12], "slab_bonds_parted": {"H–Ru": 3}, "largest_move_of_a_slab_atom_but_H_ang": 0.05, "bader_charge_e": 1.8, "atoms'_Hirshfeld_moments_muB": [4.2, -4.2], "moment_of_the_cell_muB": 0.0, "work_function_eV": 4.22, "distance_to_its_periodic_image_ang": 8.2, "atoms_from_its_middle_ang": ["Mn 1.29 0.00 0.00", "Mn -1.29 0.00 0.00"], "nearest_slab_atoms_ang": ["H 0.00 0.13 1.23", "H -2.75 0.68 -1.06", "H 2.75 0.68 -1.06", "H -1.38 -1.71 -1.05", "H 1.39 -1.71 -1.05", "Ru 1.35 1.47 -2.13", "Ru -1.34 1.47 -2.13", "Ru 0.00 -0.91 -2.11", "Ru -2.70 -0.90 -2.08", "Ru 2.71 -0.90 -2.08", "H 1.34 2.95 -1.07", "H -1.33 2.95 -1.06", "H -4.02 -1.66 -1.06", "H 4.04 -1.66 -1.06"]}}, "lone_adatom": {"binding_against_the_free_atom_eV": {"r²SCAN+rVV10": 2.62, "RPBE": 2.04, "PBEsol": 3.02}, "in_r²SCAN+rVV10": {"each_atom's_nearest_in_the_slab_ang": ["H 1.94, H 1.95, H 1.95, Ru 2.60, Ru 2.60, Ru 2.60"], "heights_over_the_clean_slab's_highest_atom_but_H_ang": [2.08], "largest_move_of_a_slab_atom_but_H_ang": 0.05, "bader_charge_e": 0.84, "atoms'_Hirshfeld_moments_muB": [4.4], "moment_of_the_cell_muB": 3.9, "work_function_eV": 4.15}}, "free_atom's_unpaired_electrons": {"r²SCAN+rVV10": 5.0, "RPBE": 5.0, "PBEsol": 5.0}, "clean_slab_in_r²SCAN+rVV10": {"work_function_eV": 5.06}, "notes_on_the_results": {"doubts": ["With 1 and 2 Mn a reacted structure lies lower in r²SCAN+rVV10, so the intact ones that the energies use are only metastable."]}, "run_times": ["relaxations with a learned potential, and not DFT, 4 runs (81 to 82 atoms): 1 to 15 s each on one shared H100.", "search for a cluster's structures on the learned potential PET-MAD-S v1.6.0, 2 runs (81 to 82 atoms): 371 to 640 s each on 8 vCPUs (AMD EPYC).", "search for a cluster's structures on the learned potential PET-OMat-S v1.0.0, 2 runs (81 to 82 atoms): 130 to 237 s each on 8 vCPUs (AMD EPYC).", "r²SCAN+rVV10 points of a first look at a cluster, in the DFT code, 2 runs (81 to 82 atoms): 213 to 444 s each on 8 vCPUs (AMD EPYC 9755).", "r²SCAN+rVV10 points of a first look at a cluster (first steps chosen on PET-MAD-S v1.6.0, corrected to them), in the DFT code, 6 runs (81 to 82 atoms): 280 to 791 s each on 8 vCPUs (AMD EPYC, AMD EPYC 9755).", "r²SCAN+rVV10 points of a first look at a cluster (first steps chosen on PET-OMat-S v1.0.0, corrected to them), in the DFT code, 3 runs (81 to 82 atoms): 185 to 365 s each on 8 vCPUs (AMD EPYC 9755).", "r²SCAN+rVV10 points that relax a cluster (first steps chosen on PET-MAD-S v1.6.0, corrected to them), in the DFT code, 4 runs (81 to 82 atoms): 538 to 816 s each on 8 vCPUs (AMD EPYC, Intel Xeon).", "r²SCAN+rVV10 points that relax a cluster, with the search for lower states (first steps chosen on PET-OMat-S v1.0.0, corrected to them), in the DFT code, 2 runs (81 to 82 atoms): 625 to 1,825 s each on 16 vCPUs (AMD EPYC, Intel Xeon).", "r²SCAN+rVV10 points that relax a cluster, with the search for lower states, in the DFT code (82 atoms): 1,890 s on 16 vCPUs (AMD EPYC).", "r²SCAN+rVV10 points that relax a cluster, with the search for lower states (first steps chosen on PET-MAD-S v1.6.0, corrected to them), in the DFT code, 3 runs (81 to 82 atoms): 957 to 1,518 s each on 16 vCPUs (AMD EPYC).", "RPBE points that relax a cluster, with the search for lower states, in the DFT code (82 atoms): 721 s on 16 vCPUs (Intel Xeon).", "PBEsol points that relax a cluster, with the search for lower states, in the DFT code (82 atoms): 2,001 s on 16 vCPUs (Intel Xeon).", "r²SCAN+rVV10 single points of a cluster lifted off its slab, with the search for lower states, in the DFT code, 2 runs (2 atoms): 287 to 584 s each on 8 vCPUs (Intel Xeon).", "RPBE points that relax a cluster, with the search for lower states (first steps chosen on PET-MAD-S v1.6.0, corrected to them), in the DFT code (82 atoms): 1,048 s on 16 vCPUs (Intel Xeon).", "PBEsol points that relax a cluster, with the search for lower states (first steps chosen on PET-MAD-S v1.6.0, corrected to them), in the DFT code (82 atoms): 751 s on 16 vCPUs (Intel Xeon).", "r²SCAN+rVV10 relaxation of a clean slab (80 atoms): 507 s on 16 vCPUs (AMD EPYC).", "test of whether clusters break a slab's bonds, on the learned potential PET-MAD-S v1.6.0 (84 atoms): 336 s on 4 vCPUs (Intel Xeon).", "test of whether clusters break a slab's bonds, on the learned potential PET-OMat-S v1.0.0 (84 atoms): 125 s on 4 vCPUs (AMD EPYC).", "drawing of a cluster's random starts, 14 runs (81 to 86 atoms): 2 to 3 s each on 4 vCPUs (Intel Xeon).", "RPBE relaxation of a clean slab, 2 runs (80 atoms): 26 to 483 s each on 16 vCPUs (AMD EPYC).", "RPBE points that relax a cluster, with the search for lower states (first steps chosen on PET-OMat-S v1.0.0, corrected to them), in the DFT code (81 atoms): 339 s on 16 vCPUs (AMD EPYC).", "PBEsol relaxation of a clean slab, 2 runs (80 atoms): 29 to 568 s each on 16 vCPUs (AMD EPYC).", "PBEsol points that relax a cluster, with the search for lower states (first steps chosen on PET-OMat-S v1.0.0, corrected to them), in the DFT code (81 atoms): 1,358 s on 16 vCPUs (Intel Xeon).", "r²SCAN+rVV10 single point of a clean slab, with the search for lower states, in the DFT code (80 atoms): 492 s on 16 vCPUs (AMD EPYC).", "r²SCAN+rVV10 states of a free atom in the DFT code (1 atoms): 39 s on 8 vCPUs (AMD EPYC).", "RPBE single point of a clean slab, with the search for lower states, in the DFT code (80 atoms): 256 s on 16 vCPUs (AMD EPYC).", "RPBE states of a free atom in the DFT code (1 atoms): 37 s on 8 vCPUs (Intel Xeon).", "PBEsol single point of a clean slab, with the search for lower states, in the DFT code (80 atoms): 253 s on 16 vCPUs (AMD EPYC).", "PBEsol states of a free atom in the DFT code (1 atoms): 24 s on 8 vCPUs (Intel Xeon)."]}